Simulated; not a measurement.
{"series": "Cu clusters on bare InP(110)", "what_changes": "the number of atoms", "about": "These values are gathered from the members' own records, and the series may have further members that aren't given here. A pair of members is compared in the methods that have both. The methods disagree on it if two put it in opposite orders, each by more than any stated margin, and it's otherwise too close to tell if one is within that margin. Signs are counted likewise. A percentage is null where the mean size is within the margin. Agreement between methods doesn't show that they're right.", "quantities": [{"quantity": "heaped less flat, for the whole cluster (positive if flat is lower), in eV", "methods_and_checks": ["Slab DFT in our DFT code, on the lowest flat and heaped clusters that a search with learned potentials and DFT found. Each semilocal method relaxed those, and any hybrid's or VASP's values are single points. A positive binding is a gain. One that breaks or much stretches a bond of the slab counts as reacted, and is used only where no other was found, or where most clusters react. A cluster is heaped if an atom sits on top of others, or stands over 1.2 Å above one and clearly further from the slab, so an upright one counts. Any other is called flat, and can be tilted, puckered or even three-dimensional. Either may be a saddle. This method missed our own marks against measurements. In r²SCAN+rVV10, dimers' binding on metals had a median error of 47% (0.09 eV; always guessing the measured median gives 34%), too strong in 6 of 14, with the right sign in 10 of 11 changes over 0.1 eV. Lone atoms' binding, nearly all on metals, had a median error of 26% (0.53 eV; always guessing the measured median gives 15%), too strong in 21 of 26, with the right sign in 48 of 62 changes over 0.1 eV. Whether the flat cluster of six is the lower gave the observed wetting in 50 of 59 pairs, and wrongly said 'wets' in 9 and 'does not wet' in 0, while guessing that metals alone are wetted gets 50. No nitride, silica or passivated face was among these. The search can miss a form's lowest cluster, and the slab, its mesh or a sheet's cell can be too small. A search of twice the effort from another seed, on 25 random pairs whose surface mostly stays intact, ended over 0.1 eV lower for 8 of 129 structures and as much higher for 1 (by at most 1.2 eV, or 11% of that one's binding against free atoms). It found 6 forms that the first hadn't, and missed 3. With a denser mesh (and a metal one layer thicker) or a wider sheet, the binding per atom of 12 clusters of four against free atoms moved by at most 0.09 eV (2%). Heaped less flat moved by at most 0.11 eV (10% of its mean size), but for one case whose new search missed the lowest heap, by 2.0 eV."], "members": [{"member": "2 atoms", "note": "A reacted structure lies 0.5 eV lower in r²SCAN+rVV10. Its own record lists doubts.", "r²SCAN+rVV10": 0.94, "PBEsol": 0.84, "rev-vdW-DF2": 0.82, "HSE06+D3(BJ)": 0.88}, {"member": "3 atoms", "note": "Its flat form's atoms differ in height by 2.2 Å, so that form isn't a level layer. A reacted structure lies 0.6 eV lower in r²SCAN+rVV10. Its own record lists doubts.", "r²SCAN+rVV10": 0.23, "PBEsol": 0.21}, {"member": "4 atoms", "note": "Its heaped form reaches 2.3 Å deeper than the flat one, into the surface or a hollow of it, and so isn't a mound on top. A reacted structure lies 1.8 eV lower in r²SCAN+rVV10. Its own record lists doubts.", "r²SCAN+rVV10": -0.35, "PBEsol": -0.47, "rev-vdW-DF2": -0.35, "HSE06+D3(BJ)": -0.52}, {"member": "5 atoms", "note": "Its heaped form reaches 2.6 Å deeper than the flat one, into the surface or a hollow of it, and so isn't a mound on top. A reacted structure lies 1.8 eV lower in r²SCAN+rVV10. Its own record lists doubts.", "r²SCAN+rVV10": -0.27, "PBEsol": -0.42, "rev-vdW-DF2": -0.26}], "agreement": {"margin": 0.05, "all methods": {"on_each_member's_sign": {"agree": 4, "disagree": 0}, "on_each_pair's_order": {"agree": 5, "disagree": 0, "too_close_to_tell": 1}}, "PBEsol against r²SCAN+rVV10": {"on_each_member's_sign": {"agree": 4, "disagree": 0}, "on_each_pair's_order": {"agree": 5, "disagree": 0, "too_close_to_tell": 1}, "mean_difference": -0.0975, "mean_absolute_difference_as_percent_of_the_mean_size": 21.8, "mean_absolute_difference_in_changes_between_members_as_percent_of_their_mean_size": 9.4}, "rev-vdW-DF2 against r²SCAN+rVV10": {"on_each_member's_sign": {"agree": 3, "disagree": 0}, "on_each_pair's_order": {"agree": 3, "disagree": 0}, "mean_difference": -0.0367, "mean_absolute_difference_as_percent_of_the_mean_size": 8.3, "mean_absolute_difference_in_changes_between_members_as_percent_of_their_mean_size": 10.1}, "HSE06+D3(BJ) against r²SCAN+rVV10": {"on_each_member's_sign": {"agree": 2, "disagree": 0}, "on_each_pair's_order": {"agree": 1, "disagree": 0}, "mean_difference": -0.115, "mean_absolute_difference_as_percent_of_the_mean_size": 17.8, "mean_absolute_difference_in_changes_between_members_as_percent_of_their_mean_size": 8.5}}}, {"quantity": "binding of the last atom, against a lone adatom, in eV", "methods_and_checks": ["Slab DFT in our DFT code, on the lowest flat and heaped clusters that a search with learned potentials and DFT found. Each semilocal method relaxed those, and any hybrid's or VASP's values are single points. A positive binding is a gain. One that breaks or much stretches a bond of the slab counts as reacted, and is used only where no other was found, or where most clusters react. A cluster is heaped if an atom sits on top of others, or stands over 1.2 Å above one and clearly further from the slab, so an upright one counts. Any other is called flat, and can be tilted, puckered or even three-dimensional. Either may be a saddle. This method missed our own marks against measurements. In r²SCAN+rVV10, dimers' binding on metals had a median error of 47% (0.09 eV; always guessing the measured median gives 34%), too strong in 6 of 14, with the right sign in 10 of 11 changes over 0.1 eV. Lone atoms' binding, nearly all on metals, had a median error of 26% (0.53 eV; always guessing the measured median gives 15%), too strong in 21 of 26, with the right sign in 48 of 62 changes over 0.1 eV. Whether the flat cluster of six is the lower gave the observed wetting in 50 of 59 pairs, and wrongly said 'wets' in 9 and 'does not wet' in 0, while guessing that metals alone are wetted gets 50. No nitride, silica or passivated face was among these. The search can miss a form's lowest cluster, and the slab, its mesh or a sheet's cell can be too small. A search of twice the effort from another seed, on 25 random pairs whose surface mostly stays intact, ended over 0.1 eV lower for 8 of 129 structures and as much higher for 1 (by at most 1.2 eV, or 11% of that one's binding against free atoms). It found 6 forms that the first hadn't, and missed 3. With a denser mesh (and a metal one layer thicker) or a wider sheet, the binding per atom of 12 clusters of four against free atoms moved by at most 0.09 eV (2%). Heaped less flat moved by at most 0.11 eV (10% of its mean size), but for one case whose new search missed the lowest heap, by 2.0 eV."], "members": [{"member": "2 atoms", "note": "In r²SCAN+rVV10 the lone adatom has sunk into the surface, while 2 of the 2 atoms of the cluster that the energies use lie over 1.5 Å higher. So its bindings against lone adatoms include the cost of bringing those up, and don't say how atoms bind when they meet on top of the surface. A reacted structure lies 0.5 eV lower in r²SCAN+rVV10. Its own record lists doubts.", "r²SCAN+rVV10": 0.89, "PBEsol": 0.77, "rev-vdW-DF2": 1.04, "HSE06+D3(BJ)": 1.02}, {"member": "4 atoms", "note": "In r²SCAN+rVV10 the lone adatom has sunk into the surface, while 3 of the 4 atoms of the cluster that the energies use lie over 1.5 Å higher. So its bindings against lone adatoms include the cost of bringing those up, and don't say how atoms bind when they meet on top of the surface. Its heaped form reaches 2.3 Å deeper than the flat one, into the surface or a hollow of it, and so isn't a mound on top. A reacted structure lies 1.8 eV lower in r²SCAN+rVV10. Its own record lists doubts.", "r²SCAN+rVV10": 0.91, "PBEsol": 0.97, "rev-vdW-DF2": 0.96}, {"member": "5 atoms", "note": "In r²SCAN+rVV10 the lone adatom has sunk into the surface, while 4 of the 5 atoms of the cluster that the energies use lie over 1.5 Å higher. So its bindings against lone adatoms include the cost of bringing those up, and don't say how atoms bind when they meet on top of the surface. Its heaped form reaches 2.6 Å deeper than the flat one, into the surface or a hollow of it, and so isn't a mound on top. A reacted structure lies 1.8 eV lower in r²SCAN+rVV10. Its own record lists doubts.", "r²SCAN+rVV10": 0.35, "PBEsol": 0.24, "rev-vdW-DF2": 0.34}], "agreement": {"margin": 0.05, "all methods": {"on_each_member's_sign": {"agree": 3, "disagree": 0}, "on_each_pair's_order": {"agree": 2, "disagree": 1}}, "PBEsol against r²SCAN+rVV10": {"on_each_member's_sign": {"agree": 3, "disagree": 0}, "on_each_pair's_order": {"agree": 2, "disagree": 0, "too_close_to_tell": 1}, "mean_difference": -0.0567, "mean_absolute_difference_as_percent_of_the_mean_size": 13.5, "mean_absolute_difference_in_changes_between_members_as_percent_of_their_mean_size": 32.1}, "rev-vdW-DF2 against r²SCAN+rVV10": {"on_each_member's_sign": {"agree": 3, "disagree": 0}, "on_each_pair's_order": {"agree": 2, "disagree": 0, "too_close_to_tell": 1}, "mean_difference": 0.0633, "mean_absolute_difference_as_percent_of_the_mean_size": 9.8, "mean_absolute_difference_in_changes_between_members_as_percent_of_their_mean_size": 28.6}}}, {"quantity": "energy per atom over the bulk metal, in eV", "methods_and_checks": ["Slab DFT in our DFT code, on the lowest flat and heaped clusters that a search with learned potentials and DFT found. Each semilocal method relaxed those, and any hybrid's or VASP's values are single points. A positive binding is a gain. One that breaks or much stretches a bond of the slab counts as reacted, and is used only where no other was found, or where most clusters react. A cluster is heaped if an atom sits on top of others, or stands over 1.2 Å above one and clearly further from the slab, so an upright one counts. Any other is called flat, and can be tilted, puckered or even three-dimensional. Either may be a saddle. This method missed our own marks against measurements. In r²SCAN+rVV10, dimers' binding on metals had a median error of 47% (0.09 eV; always guessing the measured median gives 34%), too strong in 6 of 14, with the right sign in 10 of 11 changes over 0.1 eV. Lone atoms' binding, nearly all on metals, had a median error of 26% (0.53 eV; always guessing the measured median gives 15%), too strong in 21 of 26, with the right sign in 48 of 62 changes over 0.1 eV. Whether the flat cluster of six is the lower gave the observed wetting in 50 of 59 pairs, and wrongly said 'wets' in 9 and 'does not wet' in 0, while guessing that metals alone are wetted gets 50. No nitride, silica or passivated face was among these. The search can miss a form's lowest cluster, and the slab, its mesh or a sheet's cell can be too small. A search of twice the effort from another seed, on 25 random pairs whose surface mostly stays intact, ended over 0.1 eV lower for 8 of 129 structures and as much higher for 1 (by at most 1.2 eV, or 11% of that one's binding against free atoms). It found 6 forms that the first hadn't, and missed 3. With a denser mesh (and a metal one layer thicker) or a wider sheet, the binding per atom of 12 clusters of four against free atoms moved by at most 0.09 eV (2%). Heaped less flat moved by at most 0.11 eV (10% of its mean size), but for one case whose new search missed the lowest heap, by 2.0 eV."], "members": [{"member": "2 atoms", "note": "A reacted structure lies 0.5 eV lower in r²SCAN+rVV10. Its own record lists doubts.", "r²SCAN+rVV10": 0.94, "PBEsol": 0.89, "rev-vdW-DF2": 0.77}, {"member": "3 atoms", "note": "Its flat form's atoms differ in height by 2.2 Å, so that form isn't a level layer. A reacted structure lies 0.6 eV lower in r²SCAN+rVV10. Its own record lists doubts.", "r²SCAN+rVV10": 0.97, "PBEsol": 0.9, "rev-vdW-DF2": 0.83}, {"member": "4 atoms", "note": "Its heaped form reaches 2.3 Å deeper than the flat one, into the surface or a hollow of it, and so isn't a mound on top. A reacted structure lies 1.8 eV lower in r²SCAN+rVV10. Its own record lists doubts.", "r²SCAN+rVV10": 0.85, "PBEsol": 0.75, "rev-vdW-DF2": 0.71}, {"member": "5 atoms", "note": "Its heaped form reaches 2.6 Å deeper than the flat one, into the surface or a hollow of it, and so isn't a mound on top. A reacted structure lies 1.8 eV lower in r²SCAN+rVV10. Its own record lists doubts.", "r²SCAN+rVV10": 0.88, "PBEsol": 0.81, "rev-vdW-DF2": 0.75}, {"member": "6 atoms", "note": "Its flat form's atoms differ in height by 3.9 Å, so that form isn't a level layer. A reacted structure lies 2.3 eV lower in r²SCAN+rVV10. Its own record lists doubts.", "r²SCAN+rVV10": 0.84, "PBEsol": 0.72}], "agreement": {"margin": 0.04, "all methods": {"on_each_member's_sign": {"agree": 5, "disagree": 0}, "on_each_pair's_order": {"agree": 5, "disagree": 0, "too_close_to_tell": 5}}, "PBEsol against r²SCAN+rVV10": {"on_each_member's_sign": {"agree": 5, "disagree": 0}, "on_each_pair's_order": {"agree": 6, "disagree": 0, "too_close_to_tell": 4}, "mean_difference": -0.082, "mean_absolute_difference_as_percent_of_the_mean_size": 9.2, "mean_absolute_difference_in_changes_between_members_as_percent_of_their_mean_size": 48.6}, "rev-vdW-DF2 against r²SCAN+rVV10": {"on_each_member's_sign": {"agree": 4, "disagree": 0}, "on_each_pair's_order": {"agree": 3, "disagree": 0, "too_close_to_tell": 3}, "mean_difference": -0.145, "mean_absolute_difference_as_percent_of_the_mean_size": 15.9, "mean_absolute_difference_in_changes_between_members_as_percent_of_their_mean_size": 28.6}}}]}